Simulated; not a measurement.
{"property": "nucleation of a metal on a surface: a small cluster, flat against heaped", "metal": "Re", "atoms": 4, "substrate": "bare monoclinic HfO₂(-111)", "series": ["Re clusters on bare monoclinic HfO₂(-111), by the number of atoms", "Clusters of 4 atoms on bare monoclinic HfO₂(-111), by the metal", "Clusters of 4 Re atoms, by the substrate"], "slab": "The slab was cut from the bulk crystal, with 3 trilayers, of which the lowest is held. Its back is bare and relaxed. Its cell has 108 atoms.", "method": "Plane-wave PAW DFT, with a dipole correction, a 2×2 k-mesh and 0.03 eV of Gaussian smearing, from which the energies are extrapolated to none. r²SCAN+rVV10 (cutoff 570 eV) chose the structures. PBEsol (510 eV) and rev-vdW-DF2 (510 eV) relaxed those again wherever they give a value, with no wider search. All are on r²SCAN+rVV10's lattice. HSE06+D3(BJ) (510 eV) gives single points on r²SCAN+rVV10's structures. In the DFT code each final energy had a search for lower electronic states with collinear spins, which doesn't try every magnetic order. There is no spin–orbit, zero-point or thermal term, and no vibrations were calculated. The free atom is in each method's lowest state, which needn't be the real atom's.", "search": "The learned potentials PET-MAD-S v1.6.0 and PET-OMat-S v1.0.0 (with D3) and a third one relaxed 450 random, grown and altered starts, and any that split or came within 4.3 Å of its periodic image was dropped. r²SCAN+rVV10 at 450 eV on a 1×1 k-mesh shifted off Γ began to relax 23 of their low structures, and went on with 8, of which 5 had the full settings. A potential also chose some of the relaxations' steps, but every structure here ends on DFT's own forces (at most 0.06 eV/Å, or 0.08 in the other relaxed methods).", "definitions": "A cluster is heaped if an atom sits on top of others, or stands over 1.2 Å above one and clearly further from the slab, so an upright one counts. Any other is called flat, and can be tilted, puckered or even three-dimensional. Either may be a saddle. One under which a bond of the slab has parted counts apart, as reacted. Reactions, alloying and defects weren't searched for. But for their difference, the energies are of the lower of flat and heaped, and a positive binding is a gain.", "known_errors": "This method missed our own marks against measurements. In r²SCAN+rVV10, dimers' binding on metals had a median error of 47% (0.09 eV; always guessing the measured median gives 34%), too strong in 6 of 14, with the right sign in 10 of 11 changes over 0.1 eV. Lone atoms' binding, nearly all on metals, had a median error of 26% (0.53 eV; always guessing the measured median gives 15%), too strong in 21 of 26, with the right sign in 48 of 62 changes over 0.1 eV. Whether the flat cluster of six is the lower gave the observed wetting in 50 of 59 pairs, and wrongly said 'wets' in 9 and 'does not wet' in 0, while guessing that metals alone are wetted gets 50. No nitride, silica or passivated face was among these. A search of twice the effort from another seed, on 25 random pairs of this sort, ended over 0.1 eV lower for 8 of 129 structures and as much higher for 1 (by at most 1.2 eV, or 11% of that one's binding against free atoms). It found 6 forms that the first hadn't, and missed 3. With a denser mesh (and a metal one layer thicker) or a wider sheet, the binding per atom of 12 clusters of four against free atoms moved by at most 0.09 eV (2%). Heaped less flat moved by at most 0.11 eV (10% of its mean size), but for one case whose new search missed the lowest heap, by 2.0 eV.", "doubts": ["Some of these results are doubtful; see the notes after them."], "energies_eV": {"heaped less flat, for the whole cluster (positive if flat is lower)": {"r²SCAN+rVV10": 0.63, "PBEsol": 0.41, "rev-vdW-DF2": 0.37, "HSE06+D3(BJ)": 0.82}, "binding per atom, against lone adatoms": {"r²SCAN+rVV10": 2.73, "PBEsol": 2.84, "rev-vdW-DF2": 2.83, "HSE06+D3(BJ)": 2.61}, "binding of the last atom, against a lone adatom": {"r²SCAN+rVV10": 3.97, "PBEsol": 4.16, "rev-vdW-DF2": 4.07}, "energy per atom over the bulk metal": {"r²SCAN+rVV10": 3.17, "PBEsol": 3.23, "rev-vdW-DF2": 3.07}, "binding per atom, against free atoms": {"r²SCAN+rVV10": 4.79, "PBEsol": 5.56, "rev-vdW-DF2": 5.01, "HSE06+D3(BJ)": 4.35}, "binding against two clusters, of 2 and 2 atoms": {"r²SCAN+rVV10": 4.6, "PBEsol": 4.99, "rev-vdW-DF2": 4.85, "HSE06+D3(BJ)": 4.61}}, "agreement_on_the_sign": {"heaped less flat, for the whole cluster (positive if flat is lower)": "all 4 methods agree", "binding per atom, against lone adatoms": "all 4 methods agree"}, "reacted_over_the_lowest_intact_in_r²SCAN+rVV10_eV": -0.43, "structures_in_r²SCAN+rVV10": {"surface_cell_ang": [[11.87, 0.0], [-4.94, 11.03]], "flat": {"shape": "planar", "raised_atoms": 0, "distances_between_neighbours_ang": [2.29, 2.3, 2.35, 2.42, 3.3, 3.31], "each_atom's_nearest_in_the_slab_ang": ["O 2.06", "O 1.96", "O 2.18", "O 2.24, O 2.34"], "heights_over_the_clean_slab's_highest_atom_but_H_ang": [1.01, 1.34, 1.2, 0.76], "largest_move_of_a_slab_atom_but_H_ang": 0.87, "bader_charge_e": 0.44, "atoms'_Hirshfeld_moments_muB": [0.0, 0.9, 0.0, -0.9], "moment_of_the_cell_muB": 0.0, "highest_filled_and_lowest_empty_level_on_the_mesh_from_the_vacuum_eV": [-4.61, -3.41], "binding_within_the_cluster_lifted_off_and_frozen_eV": 11.49, "binding_of_that_frozen_cluster_to_the_slab_eV": 7.69, "distance_to_its_periodic_image_ang": 8.6, "atoms_from_its_middle_ang": ["Re 1.67 -0.10 -0.07", "Re -0.05 -1.60 0.26", "Re -1.64 0.05 0.12", "Re 0.02 1.65 -0.32"], "nearest_slab_atoms_ang": ["O -0.36 -3.03 -1.05", "O 3.23 -0.55 -1.33", "O -3.24 -0.34 -1.32", "O -0.16 1.82 -2.55", "O 0.05 3.88 -1.02", "Hf 0.85 -0.06 -2.52", "Hf -2.12 1.25 -2.30", "Hf -2.09 -2.20 -1.98", "Hf 1.30 3.35 -2.57", "O -1.05 -0.70 -2.84"]}, "heaped": {"shape": "three-dimensional", "raised_atoms": 1, "distances_between_neighbours_ang": [2.26, 2.3, 2.33, 2.35, 2.82, 2.88], "each_atom's_nearest_in_the_slab_ang": ["Hf 4.06", "O 2.17", "O 2.00", "O 2.22, O 2.26"], "heights_over_the_clean_slab's_highest_atom_but_H_ang": [2.48, 1.13, 0.95, 0.71], "largest_move_of_a_slab_atom_but_H_ang": 0.63, "bader_charge_e": 0.4, "atoms'_Hirshfeld_moments_muB": [-0.3, 0.2, 0.1, 0.0], "moment_of_the_cell_muB": 0.0, "highest_filled_and_lowest_empty_level_on_the_mesh_from_the_vacuum_eV": [-3.86, -3.12], "binding_within_the_cluster_lifted_off_and_frozen_eV": 11.77, "binding_of_that_frozen_cluster_to_the_slab_eV": 6.77, "distance_to_its_periodic_image_ang": 9.4, "atoms_from_its_middle_ang": ["Re -0.97 0.17 1.16", "Re 1.55 -0.10 -0.19", "Re -0.35 -1.44 -0.37", "Re -0.23 1.37 -0.61"], "nearest_slab_atoms_ang": ["O -0.93 -3.14 -1.22", "O 2.76 -0.85 -1.82", "O -0.61 1.50 -2.79", "O -0.38 3.53 -1.26", "Hf 0.53 -0.34 -2.72", "O -1.48 -0.98 -2.85", "Hf 0.83 3.07 -2.88", "Hf -2.60 0.81 -2.50", "Hf 3.63 1.17 -2.14", "Hf -2.67 -2.54 -2.32", "O 1.08 -2.34 -3.24"]}, "reacted": {"shape": "planar", "distances_between_neighbours_ang": [2.28, 2.29, 2.38, 2.43, 2.79], "each_atom's_nearest_in_the_slab_ang": ["O 1.93", "Hf 2.78", "O 1.85", "O 1.86"], "heights_over_the_clean_slab's_highest_atom_but_H_ang": [1.07, 1.68, 1.08, 0.82], "slab_bonds_parted": {"Hf–O": 4}, "largest_move_of_a_slab_atom_but_H_ang": 2.13, "bader_charge_e": 0.34, "atoms'_Hirshfeld_moments_muB": [0.0, 0.0, 0.0, 0.0], "moment_of_the_cell_muB": 0.0, "highest_filled_and_lowest_empty_level_on_the_mesh_from_the_vacuum_eV": [-4.86, -3.46], "distance_to_its_periodic_image_ang": 8.3, "atoms_from_its_middle_ang": ["Re 0.21 1.39 -0.09", "Re 1.76 -0.17 0.51", "Re -0.09 -1.38 -0.08", "Re -1.88 0.17 -0.34"], "nearest_slab_atoms_ang": ["O -0.20 -3.19 -0.44", "O -3.74 0.09 -0.21", "O 0.27 3.09 -0.98", "Hf 1.40 -0.08 -2.24", "Hf -1.70 -1.36 -2.76", "O -3.19 1.91 -2.38", "Hf -1.24 2.48 -2.47", "O -0.51 0.55 -3.15", "Hf -4.54 0.39 -2.03", "Hf 1.31 -3.60 -1.90", "O 3.34 0.59 -2.30", "O 2.46 -1.86 -2.31"]}}, "states_in_HSE06+D3(BJ)": {"flat": {"moment_of_the_cell_muB": 0.0, "highest_filled_and_lowest_empty_level_on_the_mesh_from_the_vacuum_eV": [-4.81, -3.0]}, "heaped": {"moment_of_the_cell_muB": 0.0, "highest_filled_and_lowest_empty_level_on_the_mesh_from_the_vacuum_eV": [-4.04, -2.75]}, "clean slab": {"band_edges_from_the_vacuum_on_a_2x2_mesh_through_Gamma_eV": [-7.52, -1.91]}, "D3's_part_of_heaped_less_flat_which_can_jump_with_coordination_eV": 0.34}, "lone_adatom": {"binding_against_the_free_atom_eV": {"r²SCAN+rVV10": 2.06, "PBEsol": 2.72, "rev-vdW-DF2": 2.19, "HSE06+D3(BJ)": 1.74}, "in_r²SCAN+rVV10": {"each_atom's_nearest_in_the_slab_ang": ["O 1.99, O 2.02"], "heights_over_the_clean_slab's_highest_atom_but_H_ang": [0.3], "largest_move_of_a_slab_atom_but_H_ang": 0.59, "bader_charge_e": 0.28, "atoms'_Hirshfeld_moments_muB": [0.9], "moment_of_the_cell_muB": 1.0, "highest_filled_and_lowest_empty_level_on_the_mesh_from_the_vacuum_eV": [-4.58, -2.89]}}, "free_atom's_unpaired_electrons": {"r²SCAN+rVV10": 5.0, "PBEsol": 5.0, "rev-vdW-DF2": 5.0, "HSE06+D3(BJ)": 5.0}, "bulk_metal_cohesive_energy_eV": {"r²SCAN+rVV10": 7.96, "PBEsol": 8.79, "rev-vdW-DF2": 8.08}, "clean_slab_in_r²SCAN+rVV10": {"band_edges_from_the_vacuum_on_a_2x2_mesh_through_Gamma_eV": [-6.84, -2.35]}, "other_runs": "Those of the lone adatom, the clean slab and the other references are in this pair's record of two atoms, and each smaller cluster's in its own.", "notes_on_the_results": {"doubts": ["With 1, 2, 3 and 4 Re a reacted structure lies lower in r²SCAN+rVV10, so the intact ones that the energies use are only metastable.", "The program questioned the state or energy of the heaped cluster in HSE06+D3(BJ) (dispersion_reference_change)."]}, "run_times": ["relaxations with a learned potential, and not DFT, 5 runs (112 atoms): 1 to 15 s each on one shared H100.", "search for a cluster's structures on the learned potential PET-MAD-S v1.6.0 (112 atoms): 598 s on 8 vCPUs (Intel Xeon).", "search for a cluster's structures on the learned potential PET-OMat-S v1.0.0 (112 atoms): 669 s on 8 vCPUs (Intel Xeon).", "r²SCAN+rVV10 points of a first look at a cluster, in the DFT code, 14 runs (112 atoms): 841 to 3,690 s each on 8 vCPUs (AMD EPYC, AMD EPYC 9755, Intel Xeon).", "r²SCAN+rVV10 points of a first look at a cluster (first steps chosen on PET-MAD-S v1.6.0, corrected to them), in the DFT code, 6 runs (112 atoms): 670 to 2,272 s each on 8 vCPUs (AMD EPYC 9755, Intel Xeon).", "r²SCAN+rVV10 points of a first look at a cluster (first steps chosen on PET-OMat-S v1.0.0, corrected to them), in the DFT code, 3 runs (112 atoms): 971 to 1,204 s each on 8 vCPUs (AMD EPYC 9755).", "r²SCAN+rVV10 points that relax a cluster, in the DFT code, 5 runs (112 atoms): 401 to 1,677 s each on 8 vCPUs (AMD EPYC, AMD EPYC 9755, Intel Xeon).", "r²SCAN+rVV10 points that relax a cluster (first steps chosen on PET-MAD-S v1.6.0, corrected to them), in the DFT code, 3 runs (112 atoms): 883 to 1,824 s each on 8 vCPUs (AMD EPYC, AMD EPYC 9755).", "r²SCAN+rVV10 points that relax a cluster, with the search for lower states (first steps chosen on PET-MAD-S v1.6.0, corrected to them), in the DFT code (112 atoms): 4,565 s on 16 vCPUs (Intel Xeon).", "r²SCAN+rVV10 points that relax a cluster, with the search for lower states, in the DFT code, 4 runs (112 atoms): 2,091 to 3,987 s each on 16 vCPUs (AMD EPYC 9755, Intel Xeon, Intel Xeon 6975P-C).", "PBEsol points that relax a cluster, with the search for lower states (first steps chosen on PET-MAD-S v1.6.0, corrected to them), in the DFT code (112 atoms): 3,708 s on 16 vCPUs (Intel Xeon).", "rev-vdW-DF2 points that relax a cluster, with the search for lower states (first steps chosen on PET-MAD-S v1.6.0, corrected to them), in the DFT code (112 atoms): 3,117 s on 16 vCPUs (Intel Xeon).", "HSE06+D3(BJ) single point of a cluster on its slab, with the search for lower states, in the DFT code, 2 runs (112 atoms): 155 to 218 s each on one H100.", "r²SCAN+rVV10 single points of a cluster lifted off its slab, with the search for lower states, in the DFT code, 2 runs (4 atoms): 323 to 421 s each on 8 vCPUs (AMD EPYC, Intel Xeon).", "PBEsol points that relax a cluster, with the search for lower states, in the DFT code (112 atoms): 2,532 s on 16 vCPUs (Intel Xeon).", "rev-vdW-DF2 points that relax a cluster, with the search for lower states, in the DFT code (112 atoms): 1,637 s on 16 vCPUs (Intel Xeon)."]}